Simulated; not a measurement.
{"formula": "SeAtCl", "space_group": "P1", "property": "relaxed structure and formation energy", "method": {"name": "r²SCAN+rVV10", "program": "our DFT code", "known_error": "On crystals of molecules or chains in our tests, it missed measured formation enthalpies by 0.07 eV per atom and volumes by 3% on average."}, "notes": ["A learned potential took the relaxation's first steps, and DFT finished it. No distortion of lower symmetry was looked for, except any that an order of spins or orbitals brings, so the crystal may be unstable against one.", "The values with spin–orbit coupling rest on a further run, with no atom moved. All the others leave it out. In our tests on six compounds, our DFT code and VASP differed by 0.01 eV per atom on average in the coupling's effect on the formation energy.", "The hull is built from a list of measured and predicted phases of these elements, in the same method. Most of those were relaxed by a learned potential and then loosely by DFT, which in a few left the potential's cell as it was.", "A label such as Se1 counts that element's sites, in the structure's order.", "Our list of phases has no other structure of this formula, so none was compared.", "Nearly all the compounds of At from which the hull is built are copies of like elements' compounds, so a missing competing phase is likelier than usual.", "Spin–orbit coupling, left out unless a result names it, is strong in At. In our r²SCAN tests it raised four astatides' formation energies by 0.2 eV per At atom, lowered KAtF₄'s by as much, and narrowed the astatides' gaps by up to 0.9 eV.", "Astatine has no stable isotope, so this crystal is radioactive."], "caution": "Some of these results are doubtful; see the notes after them.", "values": {"formation_energy_eV_per_atom": -0.182, "energy_above_hull_meV_per_atom": 44, "band_gap_eV": 1.08, "gap_is_direct": false, "least_direct_gap_eV": 1.27, "density_g_per_cm3": 4.67, "volume_Å3_per_atom": 38.48, "magnetic_order": "none", "formation_energy_with_spin_orbit_eV_per_atom": -0.216, "band_gap_with_spin_orbit_eV": 1.13, "least_direct_gap_with_spin_orbit_eV": 1.13, "dimensions_of_bonding": 1, "is_polar": true, "nearest_neighbours_Å": {"Se–Cl": 2.2, "Se–Se": 2.39, "Se–At": 2.7, "At–Cl": 2.83}, "neighbours": {"Se1": "2 Cl at 2.20 and 2.89 Å and 1 Se at 2.39 Å", "Se2": "1 Se at 2.39 Å and 2 At at 2.70 Å", "At1": "1 Se at 2.70 Å and 1 Cl at 2.83 Å (Se–At–Cl 174°)", "At2": "1 Se at 2.70 Å and 1 Cl at 2.87 Å (Se–At–Cl 174°)", "Cl1": "2 At at 2.83 and 2.87 Å and 1 Se at 2.89 Å", "Cl2": "1 Se at 2.20 Å"}, "lowest_mixture_of_other_formulas": [{"formula": "Se3Cl2", "space_group": "P2_1/c", "share_of_atoms": 0.556, "formation_energy_eV_per_atom": -0.272, "structure_is_by_analogy": true}, {"formula": "AtCl", "space_group": "P2_1/c", "share_of_atoms": 0.222, "formation_energy_eV_per_atom": -0.334, "structure_is_by_analogy": true}, {"formula": "At", "share_of_atoms": 0.222}], "energy_above_that_mixture_meV_per_atom": 44}, "structure": {"cell": {"a": 5.676, "b": 6.551, "c": 6.319, "alpha": 80.19, "beta": 87.05, "gamma": 86.48}, "sites": [["Se", "1a", 0, 0, 0], ["Se", "1a", 0.1571, 0.3181, 0.0485], ["At", "1a", 0.2456, 0.5463, 0.657], ["At", "1a", 0.7624, 0.5352, 0.1557], ["Cl", "1a", 0.3745, 0.8031, 0.2674], ["Cl", "1a", 0.7145, 0.1234, 0.7833]], "relaxed_in": "r²SCAN+rVV10", "before_relaxation": {"source": "a guess, made by putting other elements into another crystal's structure, with its cell estimated from like compounds, by learned potentials and a fit to DFT's volumes", "space_group": "P1", "cell": {"a": 5.877, "b": 6.709, "c": 7.207, "alpha": 71.92, "beta": 81.13, "gamma": 80.03}, "sites": [["Se", "1a", 0, 0, 0], ["Se", "1a", 0.147, 0.3028, 0.0166], ["At", "1a", 0.2234, 0.5337, 0.641], ["At", "1a", 0.7576, 0.524, 0.1338], ["Cl", "1a", 0.3551, 0.7869, 0.2587], ["Cl", "1a", 0.7361, 0.1611, 0.8006]]}}, "notes_on_the_results": {"notes": ["The strongest bonds, judged by their lengths, form chains, and the shortest contact between those is Se–Cl at 2.89 Å.", "The formation energy is relative to trigonal Se, solid At₂ (a calculated form, as the solid has never been made) and Cl₂ molecules.", "No moments survive from a start with parallel spins.", "The band gap is indirect, from the zone-boundary point k = (0, 0.5, 0) to the zone-boundary point k = (0.5, 0, 0.5). The least direct gap lies at a point near k = (0.11, −0.43, 0.11). Here k is in the reciprocal axes of the conventional cell.", "At its size, the gap in r²SCAN+rVV10 is typically 20 to 40% too narrow, by our tests, and can be under half the real one."]}, "run_times": {"relaxation_and_ground_state": ["The learned potential PET-MAD, first guess at the structure, which DFT may not use (6 atoms): 12 s on 4 vCPUs (AMD EPYC).", "Our DFT code, r²SCAN+rVV10 single point, 2 runs (6 atoms, 36 k-points): 18 s and 93 s (spin-polarised) on 4 vCPUs (Intel Xeon).", "Our DFT code, r²SCAN+rVV10 relaxation, unconverged, 2 runs (6 atoms): 4.3 min (36 k-points, 31 steps) and 6.9 min (180 k-points, 30 steps) on 16 vCPUs (Intel Xeon).", "Our DFT code, r²SCAN+rVV10 relaxation, 3 runs (6 atoms): from 19 s (48 k-points, 2 steps) to 3.4 min (48 k-points, 35 steps) on 16 vCPUs (Intel Xeon), summing to 4.3 min.", "Our DFT code, r²SCAN+rVV10 single point with band energies (6 atoms, 48 k-points, bands at 145 k-points): 16 s on 16 vCPUs (Intel Xeon).", "Our DFT code, r²SCAN+rVV10 single point with band energies, 3 runs (6 atoms, 48 k-points): from 24 s (bands at 15 k-points) to 41 s (bands at 30 k-points) on 4 vCPUs (Intel Xeon), summing to 1.7 min.", "Our DFT code, r²SCAN+rVV10+SOC single point with band energies (6 atoms, 36 k-points, bands at 15 k-points): 31 s on 16 vCPUs (Intel Xeon).", "Together these used 4.6 vCPU-hours."]}}